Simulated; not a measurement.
{"reaction": "Ir(EtCp)(CO)2 + AlH3 → IrH(CO)2 + AlH2(EtCp)", "what": "Exchange of ligands in the gas: EtCp on Ir changes places with H on the Al of AlH3.", "abbreviations": {"EtCp": "ethylcyclopentadienyl, C7H9"}, "about": "One reaction of two uncharged molecules in the gas. The first is a precursor for atomic layer or chemical vapour deposition, a fragment of one or the product of its earlier exchanges, and the other a co-reactant, etchant, by-product or radical that it may meet. Such reactions run where doses overlap, and are only analogues of those on a surface. The reaction was listed by rule, so the same pair may react faster in another way, and its molecules may never have been made. Each is taken as a monomer, though some, such as BH3 and many of Al's, dimerise. Formulas show which atoms are joined, and no multiple bonds.", "method": {"program": "PySCF 2.15.1, in Gaussian basis sets with density fitting. Elements beyond Kr have scalar-relativistic core potentials, and lighter ones no relativity.", "search": "The learned potential OrbMol-v2 searched each molecule's shapes, conformers and spins. It sought the path from random guesses with the bonds half made, and by drawing the free molecules together, and followed each saddle down on both sides. Isomers of one complex are taken to interconvert freely.", "structures": "The lowest few forms of each molecule and the lowest path's saddles were relaxed in ωB97X-D3(BJ), in def2-TZVP with def2-SVP on C and H. So were that path's intermediates, and the reactants' complex and the deepest one where the potential binds them by over 34 kJ/mol, in one whole spin. That functional also gave the harmonic vibrations (by finite differences), the dipoles, the Mayer bond orders and the Hirshfeld charges, whose free atoms are spherical, spin-restricted Hartree–Fock ones.", "energies": "Single points on those structures in def2-TZVPD, with no counterpoise correction. ωB97M-V is the main method, and each molecule has the spin that is lowest in it. Open shells are unrestricted, and so is a singlet saddle, pair's complex or molecule with a partly filled d shell, where ωB97X-D3(BJ) finds that lower. Those states were tested for stability only in that functional, from which the others start. The d⁰ molecules of Cr, Ru and Os were tested too, unless a doubt says otherwise, but are taken as open shells only where all four functionals prefer that by 8 kJ/mol or more, since exact exchange favours it. Other singlet molecules are restricted and untested. r²SCAN has no exact exchange, and usually puts barriers too low. Spin–orbit coupling is left out, but for the levels of free O, OH and halogen atoms, which are from separate first-order PBE0 runs in our DFT code.", "thermal_terms": "Ideal gases at 1 bar, of rigid rotors with unscaled harmonic vibrations, each in one conformer. The entropy of modes under about 100 cm⁻¹ is damped by Grimme's formula. All the methods share these terms.", "rates": "Transition-state theory from the free reactants over each saddle, with Eckart's tunnelling. That is in series with their meeting, as hard spheres 5 Å across, and with the products' parting, by detailed balance with such a meeting (or for a single product, with its falling apart at kT/h). They're forward rates, in the limit of high pressure, with any complex in a steady state. An error of 10 kJ/mol changes one eightfold at 300 °C. The shared entropies' error can be tenfold too, and isn't in the spread."}, "known_errors": ["Against measurements on small molecules, ωB97M-V missed three of our five marks. Its reaction enthalpies are off by 7 kJ/mol on average (8%) in 27 cases with no transition metal, which passed, and by 20 (24%) in 14 with one, which missed. Its 16 rates of abstraction are off threefold on average, which passed. Its 12 other rates are off twentyfold, and their changes between like cases by 106%, which missed. The worst are its only two of transition metals: Ti(NMe2)4 with NH3 is ten million times too slow, for no known reason, and Fe(CO)4 with H2, which changes spin, 20,000 times too fast. Its 20 activation energies are off by 7 kJ/mol (42%), which missed. In that order CCSD(T), which lacks that Ti case, is off by 6%, 16%, elevenfold, eightfold and 21%. Four more cases have no calculated rate. Nearly all the rates are of silanes and germanes, and none is of Mo, W, Ru, Rh or Ir, nor of an exchange between centres, a silylation, an addition to an oxo or a transfer of O.", "In 47 random cases with a rate, most of them small, a separate search from other random starts gave one over ten times higher in 1 (2%), by 300,000 times, and over ten times lower in 2.", "DFT refines only the potential's lowest saddle for a stage, unless that fails. "], "molecules": {"Ir(EtCp)(CO)2": {"spin": "singlet", "reacting_bonds": ["Ir–C 2.23 Å, order 0.39; summed over that group's 5 donor atoms, 1.79"], "charges_e": ["Ir +0.04"], "dipole_D": 3.84, "symmetry_number": 1}, "AlH3": {"spin": "singlet", "reacting_bonds": ["Al–H 1.59 Å, order 0.95"], "charges_e": ["Al +0.49"], "dipole_D": 0.0, "symmetry_number": 6}, "IrH(CO)2": {"spin": "singlet", "reacting_bonds": ["Ir–H 1.54 Å, order 0.97"], "charges_e": ["Ir -0.01"], "dipole_D": 1.49, "symmetry_number": 1}, "AlH2(EtCp)": {"spin": "singlet", "reacting_bonds": ["Al–C 2.22 Å, order 0.47; summed over that group's 5 donor atoms, 1.87"], "charges_e": ["Al +0.39"], "dipole_D": 2.02, "symmetry_number": 1}}, "reaction_enthalpy_at_298_K_kJ_mol": {"ωB97M-V": 117.5, "PW6B95-D3(BJ)": 102.8, "PBE0-D3(BJ)": 109.1, "r²SCAN-D4": 101.6, "range": "15.9 kJ/mol, 15% of their mean size", "signs": "agree"}, "of_which_zero_point_kJ_mol": 4.1, "reaction_entropy_at_298_K_J_mol_K": 45.6, "ωB97M-V_reaction_free_energy_at_1_bar_kJ_mol": {"100 °C": 100.0, "200 °C": 94.7, "300 °C": 89.3, "400 °C": 83.8}, "paths": [{"whole_spin": "singlet", "tries": 104, "path": "The lowest found. A lower one may exist.", "stages": [{"imaginary_mode_cm-1": "318i", "enthalpy_over_the_free_reactants_at_298_K_kJ_mol": {"ωB97M-V": 29.9, "PW6B95-D3(BJ)": 20.7, "PBE0-D3(BJ)": 19.1, "r²SCAN-D4": 16.7, "range": "13.2 kJ/mol, 61% of their mean size", "signs": "agree"}, "of_which_zero_point_kJ_mol": 5.0, "entropy_at_298_K_J_mol_K": -164.5, "parting": ["Ir–C 2.15 Å, order 0.49; summed over that group's 5 donor atoms, 1.63", "Al–H 1.61 Å, order 0.84"], "forming": ["Ir–H 2.33 Å, order 0.08", "Al–C 2.34 Å, order 0.34; summed over that group's 5 donor atoms, 0.43"], "other_bonds_between_the_two": ["Ir–Al 2.92 Å, order 0.18"], "charge_on_the_first_reactants_atoms_e": 0.24, "structure_Å": "Ir 0.00 0.00 0.00; C -1.11 -3.79 1.06; H -1.52 -4.79 1.27; H -0.21 -3.92 0.43; H -1.85 -3.23 0.47; C -0.78 -3.05 2.36; H -0.05 -3.64 2.94; H -1.69 -2.94 2.97; C -0.18 -1.69 2.14; C -0.62 -0.46 2.62; H -1.33 -0.32 3.44; C 0.34 0.57 2.12; H 0.32 1.61 2.44; C 1.47 -0.10 1.56; H 2.45 0.32 1.34; C 1.03 -1.46 1.35; H 1.65 -2.26 0.95; C -0.41 1.67 -0.75; O -0.62 2.71 -1.17; C 0.09 -0.83 -1.71; O 0.20 -1.36 -2.71; Al -2.57 -0.30 1.34; H -3.36 -1.46 2.11; H -2.21 -0.70 -0.18; H -2.93 1.21 1.68"}, {"no_saddle_in_DFT": "The potential has one between an intermediate with both the old and the new bonds and the products' complex. DFT converged one from it, but its descents didn't reach those minima.", "electronic_energy_of_the_potentials_saddle_over_the_free_reactants_kJ_mol": {"ωB97M-V": -46.9, "PW6B95-D3(BJ)": -57.0, "PBE0-D3(BJ)": -62.5, "r²SCAN-D4": -66.8, "range": "19.9 kJ/mol, 34% of their mean size", "signs": "agree"}}], "lowest_complexes_found": [{"what": "the reactants' complex", "enthalpy_over_the_free_reactants_at_298_K_kJ_mol": {"ωB97M-V": -87.1, "PW6B95-D3(BJ)": -85.7, "PBE0-D3(BJ)": -88.5, "r²SCAN-D4": -85.7, "range": "2.8 kJ/mol, 3% of their mean size", "signs": "agree"}, "entropy_at_298_K_J_mol_K": -157.5, "parting": ["Ir–C 2.22 Å, order 0.42; summed over that group's 5 donor atoms, 1.83", "Al–H 1.61 Å, order 0.91"], "forming": ["Ir–H 3.34 Å, order 0.02", "Al–C 3.14 Å, order 0.07"], "other_bonds_between_the_two": ["Ir–Al 2.65 Å, order 0.47"], "charge_on_the_first_reactants_atoms_e": 0.42}, {"what": "an intermediate with both the old and the new bonds", "enthalpy_over_the_free_reactants_at_298_K_kJ_mol": {"ωB97M-V": -54.6, "PW6B95-D3(BJ)": -62.5, "PBE0-D3(BJ)": -69.9, "r²SCAN-D4": -76.4, "range": "21.8 kJ/mol, 33% of their mean size", "signs": "agree"}, "entropy_at_298_K_J_mol_K": -145.6, "parting": ["Ir–C 2.25 Å, order 0.46; summed over that group's 5 donor atoms, 0.71", "Al–H 1.85 Å, order 0.32"], "forming": ["Ir–H 1.66 Å, order 0.59", "Al–C 2.17 Å, order 0.47; summed over that group's 5 donor atoms, 0.82"], "other_bonds_between_the_two": ["Ir–Al 2.59 Å, order 0.49"], "charge_on_the_first_reactants_atoms_e": 0.1}]}], "rates": {"°C": [100, 200, 300, 400], "log10_rate_constant_cm3_per_molecule_and_s": {"ωB97M-V": [-23.6, -20.0, -17.8, -16.9], "PW6B95-D3(BJ)": [-21.6, -18.4, -16.7, -16.1], "PBE0-D3(BJ)": [-22.4, -19.1, -17.0, -16.1], "r²SCAN-D4": [-21.4, -18.3, -16.5, -15.8], "range": [2.2, 1.7, 1.3, 1.1]}, "ωB97M-V_log10_chance_per_collision": [-14.2, -10.7, -8.6, -7.6], "ωB97M-V_limited_at_300_°C_by": "the products' parting, so this is only a ceiling, and the need to line up can make the real rate far lower", "ωB97M-V_tunnelling_factor_at_the_highest_saddle": [1.0, 1.0, 1.0, 1.0]}, "doubts": ["Some of these results are doubtful; see the notes after them."], "notes_on_the_results": {"doubts": ["A stage of the singlet path has no saddle in DFT, and its rate takes that stage to be no bottleneck."]}, "run_times": ["search over shapes, conformers and spins, with the learned potential OrbMol-v2, 4 runs (4 to 21 atoms): 13 to 194 s each on 4 vCPUs (AMD EPYC, Intel Xeon).", "ωB97X-D3(BJ) relaxations and vibrations, and single points in four functionals, in PySCF, 2 runs (19 to 21 atoms): 908 to 3,504 s each on 8 vCPUs (AMD EPYC).", "ωB97X-D3(BJ) relaxations and vibrations, and single points in four functionals, in PySCF (4 atoms): 15 s on 4 vCPUs (AMD EPYC).", "ωB97X-D3(BJ) relaxations and vibrations, and single points in four functionals, in PySCF (6 atoms): 769 s on 16 vCPUs (AMD EPYC).", "search for a reaction's path, with the learned potential OrbMol-v2 (25 atoms): 1,612 s on 16 vCPUs (AMD EPYC).", "ωB97X-D3(BJ) saddle search and vibrations, and single points in four functionals, in PySCF, 2 runs (25 atoms): 2,448 to 5,191 s each on 16 vCPUs (AMD EPYC, Intel Xeon).", "ωB97X-D3(BJ) relaxation of a complex, its vibrations, and single points in four functionals, in PySCF, 2 runs (25 atoms): 3,170 to 3,412 s each on 16 vCPUs (AMD EPYC)."]}